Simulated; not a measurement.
{"material": "Fm-3m PtSn₂(111) on I4/mmm K₂HgO₂(001)", "family": "metals on semiconductors and insulators", "design": {"substrate": "K2HgO2", "film": "PtSn2", "fit": 1}, "method": "One abrupt interface between two stoichiometric slabs in vacuum, at 0 K, with the film strained to the substrate. Indices are on the axes of each space group's standard setting. Each crystal was relaxed beforehand in r²SCAN+rVV10 in VASP. The learned potential PET-MAD ranked its faces and endings, and with D3 chose the arrangement, and but for magnetic metals and some other magnets set the film's thinning and inner displacements and each slab's far face, which DFT holds as they are. r²SCAN+rVV10 in our DFT code (PAW, 480 eV, dipole correction) relaxed up to 6 Å on each side of the interface, and the same atoms of each slab alone, for up to three pairs of endings. The values are those of the pair with the highest work of separation less the cost of its two cuts, which is the potential's less what the bare slabs gain in DFT. Band edges are those of the unstrained bulk crystals in HSE06, plus any spin–orbit shift from r²SCAN in VASP, lined up by the atoms' potentials in each slab's middle, and followed to the interface along any field there.", "check_against_measurements": {"summary": "The barriers were compared with published measurements on 249 pairs, whatever face was measured and with a pair's two barriers related by its measured gap, and were 0.45 eV off for electrons and 0.53 for holes (root mean square), with the largest misses on wide gaps. Their differences between two substrates under one metal beat predicting none, though for electrons only narrowly without the gaps of over 5 eV, but those between two metals on one substrate didn't: they were 0.44 eV off against 0.38, though 70% of those measured at 0.2 eV or more had the right sign. The works were compared with those of 62 pairs, mostly from liquid drops on ceramics or glass and then raised by 28% (the median by which the solid metals' calculated surface energies exceed their liquids' measured surface tensions), and were 0.76 J/m² too high on average, most of all on nitrides, SiC and diamond, and their differences were worse than predicting none (1.04 against 0.54 J/m²). The dipole is unchecked. Where two metals' barriers were calculated to differ by 0.65 eV or more, the measured difference was typically a third of that, so a ranking of metals is the calculation's, and may not hold in real contacts. The 25 electron barriers that were calculated at 0.6 eV or less, with 1.5 eV or more for holes, were 0.5 eV too low on average. About a fifth of the library was added after this comparison: most of its magnets, ordered alloys and semimetals, every crystal of over 24 atoms, and those with Pr, Nd or a noble gas. Eleven electron barriers with those metals, seven of them Cr's, were then 0.77 eV off, or 0.43 without Cr on BN, which was 2.2 eV too low. Three more were stopped unfinished.", "properties": {"electron barrier": {"bar": "missed, with an error in a change of substrate of 0.63 eV, against a bar of 0.40 and 1.31 for predicting no change", "least_change_taken_as_resolved": "0.65 eV"}, "hole barrier": {"bar": "missed, with an error in a change of substrate of 0.80 eV, against a bar of 0.40 and 1.71 for predicting no change", "least_change_taken_as_resolved": "0.8 eV"}}, "failed": {"a barrier's change between two metals on one substrate": "an error of 0.44 eV, against a bar of 0.40 and 0.38 for predicting no change", "work of separation": "an error in a change of 1.04 J/m², against a bar of 0.45 and 0.54 for predicting no change"}}, "known_limit": "Against measurements of liquid metals on crystals with a gap, this method's works of separation did worse than predicting no change. They are those of ideal, clean faces, and can be many times the measured ones, above all on diamond, SiC and nitrides. Our DFT code often warns that a k-mesh, which is shifted off Γ, lacks the crystal's symmetry. For 107 bulk crystals with that warning, the HSE06 gaps were within 0.1 eV of VASP's. Its effect on the slabs is untested.", "warnings": ["Nothing tests how far the two crystals would react in time, or whether this interface could be grown. Other faces, endings or oxygen contents can give very different values."], "substrate": {"formula": "K2HgO2", "space_group": "I4/mmm", "lattice_lengths_A": [3.856, 3.856, 13.988], "face": "(001)", "cells_in_the_ending": 1, "outer_planes_before_relaxing": "K, O at 0.4 Å, Hg at 2.4 Å", "on_the_relaxed_bare_face": "each element's outermost atom lies at a depth of 0.0 Å for K, 0.4 Å for O and 2.4 Å for Hg", "hse06_gap_eV": 3.29, "r2scan_rvv10_gap_without_spin_orbit_coupling_eV": 2.36, "spin_orbit_coupling_included": true, "bare_ionisation_energy_eV": 3.84, "bare_electron_affinity_eV": 0.55}, "film": {"formula": "PtSn2", "space_group": "Fm-3m", "lattice_lengths_A": [6.455, 6.455, 6.455], "face": "(111)", "cells_in_the_ending": 1, "outer_planes_before_relaxing": "Sn, Pt at 0.9 Å, Sn at 1.9 Å", "on_the_relaxed_bare_face": "each element's outermost atom lies at a depth of 0.0 Å for Sn and 1.1 Å for Pt", "note": "The lattice lengths are the unstrained crystal's, and the bare levels the strained film's.", "bare_work_function_eV": 4.32}, "fit": "5 cells of PtSn₂(111) on 6 of K₂HgO₂(001), with [1-21] along [010], in 89.2 Å² and 150 atoms; the film is strained by +1.4% and −2.5% in the plane and +0.9% along its normal", "values": {"electron_barrier_eV": 0.88, "hole_barrier_eV": 2.41, "work_of_separation_J_per_m2": 0.35, "shortest_distance_across_A": 2.29, "interface_dipole_eV": 2.89}, "standard_errors": {}, "definitions": {"electron_barrier_eV": "The substrate's conduction edge less the Fermi level.", "hole_barrier_eV": "The Fermi level less the substrate's valence edge.", "work_of_separation_J_per_m2": "The energy to part the interface into two relaxed slabs, with the film still strained.", "shortest_distance_across_A": "The shortest distance between an atom of the substrate and one of the film.", "interface_dipole_eV": "How far joining raises the film's levels against the substrate's, from where a common vacuum level puts them."}, "search": ["the learned potential PET-MAD, with D3's dispersion, relaxed 32 placings, and has a work of separation of 0.51 J/m² for this one", "K₂HgO₂ ends, before relaxing and in one cell of its face, in K, O at 0.4 Å, Hg at 2.4 Å", "PtSn₂ ends, before relaxing and in one cell of its face, in Sn, Pt at 0.9 Å, Sn at 1.9 Å"], "other_endings": [], "bonding": "shortest distance across 2.29 Å (Sn–O, the film's atom first); contacts within 1.17 times their covalent radii and 0.7 Å of both atoms' shortest: Sn–O 2.2 per nm² at 2.29–2.30 Å, Sn–K 6.7 per nm² at 3.27–3.40 Å, Pt–K 4.5 per nm² at 3.56–3.96 Å", "structure": {"cell_A": [[-7.712, 0.0, 0.0], [-3.856, -11.568, 0.0], [0.0, 0.0, 48.0]], "symbols": "K O Hg O K K O Hg O K K O Hg O K K O Hg O K K O Hg O K K O Hg O K K O Hg O K K O Hg O K K O Hg O K K O Hg O K K O Hg O K K O Hg O K K O Hg O K K O Hg O K K O Hg O K K O Hg O K K O Hg O K K O Hg O K Sn Pt Sn Sn Pt Sn Sn Pt Sn Sn Pt Sn Sn Pt Sn Sn Pt Sn Sn Pt Sn Sn Pt Sn Sn Pt Sn Sn Pt Sn Sn Pt Sn Sn Pt Sn Sn Pt Sn Sn Pt Sn Sn Pt Sn Sn Pt Sn Sn Pt Sn Sn Pt Sn Sn Pt Sn Sn Pt Sn", "substrate_atoms": 90, "positions_from_the_learned_potential_A": [[-5.78, -5.78, 6.78], [-3.85, -3.85, 7.2], [-7.71, -7.71, 9.17], [-7.72, -7.71, 11.14], [-5.78, -5.78, 11.53], [-7.71, -7.71, 13.77], [-5.78, -5.78, 14.16], [-5.78, -5.78, 16.15], [-5.78, -5.78, 18.13], [-7.71, -7.71, 18.52], [-5.78, -5.78, 20.76], [-3.86, -3.87, 21.04], [-7.71, -7.76, 23.54], [-7.72, -7.76, 25.59], [-5.68, -5.8, 25.46], [-5.78, -1.93, 6.78], [-7.7, -11.56, 7.2], [-7.71, -3.85, 9.17], [-7.72, -3.86, 11.14], [-5.78, -1.93, 11.53], [-7.71, -3.86, 13.77], [-5.78, -1.93, 14.16], [-5.78, -1.93, 16.15], [-5.78, -1.93, 18.13], [-7.71, -3.86, 18.52], [-5.78, -1.93, 20.76], [-3.86, -0.01, 21.06], [-7.71, -3.82, 23.54], [-7.72, -3.83, 25.59], [-5.71, -1.82, 25.45], [-9.63, -5.78, 6.78], [-7.7, -3.85, 7.2], [-3.85, -7.71, 9.17], [-3.86, -7.71, 11.14], [-9.64, -5.78, 11.53], [-3.86, -7.71, 13.77], [-1.93, -5.78, 14.16], [-1.93, -5.78, 16.15], [-9.64, -5.78, 18.13], [-3.86, -7.71, 18.52], [-1.93, -5.78, 20.76], [-7.71, -3.85, 21.57], [-3.86, -7.72, 23.02], [-3.86, -7.75, 24.98], [-2.04, -5.79, 25.5], [-1.92, -1.93, 6.78], [-11.56, -11.56, 7.2], [-3.85, -3.85, 9.17], [-3.86, -3.86, 11.14], [-1.93, -1.93, 11.53], [-3.86, -3.86, 13.77], [-1.93, -1.93, 14.16], [-1.93, -1.93, 16.15], [-1.93, -1.93, 18.13], [-3.86, -3.86, 18.52], [-1.93, -1.93, 20.76], [-3.86, -11.56, 21.06], [-3.86, -3.86, 23.02], [-3.86, -3.84, 24.98], [-2.02, -1.85, 25.46], [-5.78, -9.64, 6.78], [-3.85, -7.71, 7.2], [-7.71, -11.57, 9.17], [-3.86, -0.0, 11.14], [-5.78, -9.64, 11.53], [-3.86, 0.0, 13.77], [-5.78, -9.64, 14.16], [-5.78, -9.64, 16.15], [-5.78, -9.64, 18.13], [-3.86, 0.0, 18.52], [-5.78, -9.64, 20.76], [-3.86, -7.69, 21.04], [-7.72, -11.55, 23.03], [-7.72, -11.49, 25.0], [-5.72, -9.77, 25.45], [-9.63, -9.64, 6.78], [-7.7, -7.71, 7.2], [-11.56, -11.57, 9.17], [-0.01, -0.0, 11.14], [-9.64, -9.64, 11.53], [0.0, 0.0, 13.77], [-9.64, -9.64, 14.16], [-9.64, -9.64, 16.15], [-9.64, -9.64, 18.13], [0.0, 0.0, 18.52], [-9.64, -9.64, 20.76], [-7.71, -7.72, 21.57], [-7.72, -0.02, 23.03], [-7.72, -0.1, 25.0], [-9.72, -9.74, 25.46], [-8.96, -10.42, 41.22], [-6.38, -10.42, 40.11], [-3.77, -1.17, 39.31], [-6.4, -10.42, 37.39], [-3.81, -1.16, 36.46], [-8.94, -10.42, 35.51], [-3.84, -1.16, 33.65], [-8.96, -10.42, 32.72], [-6.37, -10.42, 31.77], [-8.99, -10.4, 29.91], [-6.41, -10.39, 29.02], [-3.82, -1.1, 28.14], [-1.25, -1.17, 41.22], [-6.38, -1.17, 40.11], [-7.63, -3.48, 39.31], [-6.4, -1.16, 37.39], [-7.67, -3.48, 36.46], [-1.22, -1.17, 35.51], [-7.69, -3.48, 33.65], [-1.25, -1.17, 32.72], [-6.37, -1.16, 31.77], [-1.28, -1.19, 29.91], [-6.41, -1.2, 29.02], [-7.7, -3.59, 27.79], [-8.96, -5.8, 41.22], [-6.38, -5.8, 40.11], [-7.63, -8.11, 39.31], [-6.4, -5.79, 37.39], [-7.67, -8.11, 36.46], [-8.94, -5.79, 35.51], [-7.69, -8.1, 33.65], [-8.96, -5.79, 32.72], [-6.37, -5.79, 31.75], [-8.99, -5.79, 29.91], [-6.43, -5.79, 28.97], [-7.7, -8.0, 27.79], [-5.11, -3.48, 41.22], [-2.52, -3.48, 40.11], [-3.77, -5.79, 39.31], [-2.55, -3.48, 37.39], [-3.81, -5.79, 36.46], [-5.08, -3.48, 35.51], [-3.84, -5.79, 33.65], [-5.1, -3.48, 32.72], [-2.52, -3.48, 31.76], [-5.16, -3.49, 29.89], [-2.53, -3.47, 29.01], [-3.83, -5.79, 28.2], [-5.11, -8.11, 41.22], [-10.24, -8.11, 40.11], [-3.77, -10.42, 39.31], [-10.26, -8.1, 37.39], [-3.81, -10.42, 36.46], [-5.08, -8.11, 35.51], [-3.84, -10.42, 33.65], [-5.1, -8.1, 32.72], [-10.24, -8.1, 31.76], [-5.16, -8.1, 29.89], [-10.24, -8.11, 29.0], [-3.83, -10.49, 28.13]], "relaxed_positions_A": [[-5.78, -5.78, 6.78], [-3.85, -3.85, 7.2], [-7.71, -7.71, 9.17], [-7.72, -7.71, 11.14], [-5.78, -5.78, 11.53], [-7.71, -7.71, 13.77], [-5.78, -5.78, 14.16], [-5.78, -5.78, 16.15], [-5.78, -5.78, 18.13], [-7.71, -7.71, 18.52], [-5.78, -5.78, 20.76], [-3.86, -3.88, 21.03], [-7.71, -7.76, 23.5], [-7.71, -7.76, 25.55], [-5.7, -5.79, 25.47], [-5.78, -1.93, 6.78], [-7.7, -11.56, 7.2], [-7.71, -3.85, 9.17], [-7.72, -3.86, 11.14], [-5.78, -1.93, 11.53], [-7.71, -3.86, 13.77], [-5.78, -1.93, 14.16], [-5.78, -1.93, 16.15], [-5.78, -1.93, 18.13], [-7.71, -3.86, 18.52], [-5.78, -1.93, 20.76], [-3.86, -0.01, 21.05], [-7.71, -3.82, 23.5], [-7.71, -3.83, 25.54], [-5.72, -1.83, 25.45], [-9.63, -5.78, 6.78], [-7.7, -3.85, 7.2], [-3.85, -7.71, 9.17], [-3.86, -7.71, 11.14], [-9.64, -5.78, 11.53], [-3.86, -7.71, 13.77], [-1.93, -5.78, 14.16], [-1.93, -5.78, 16.15], [-9.64, -5.78, 18.13], [-3.86, -7.71, 18.52], [-1.93, -5.78, 20.76], [-7.71, -3.84, 21.52], [-3.85, -7.72, 23.0], [-3.85, -7.75, 24.95], [-2.0, -5.79, 25.5], [-1.92, -1.93, 6.78], [-11.56, -11.56, 7.2], [-3.85, -3.85, 9.17], [-3.86, -3.86, 11.14], [-1.93, -1.93, 11.53], [-3.86, -3.86, 13.77], [-1.93, -1.93, 14.16], [-1.93, -1.93, 16.15], [-1.93, -1.93, 18.13], [-3.86, -3.86, 18.52], [-1.93, -1.93, 20.76], [-3.86, -11.56, 21.05], [-3.86, -3.86, 23.0], [-3.85, -3.84, 24.95], [-1.99, -1.86, 25.47], [-5.78, -9.64, 6.78], [-3.85, -7.71, 7.2], [-7.71, -11.57, 9.17], [-3.86, -0.0, 11.14], [-5.78, -9.64, 11.53], [-3.86, 0.0, 13.77], [-5.78, -9.64, 14.16], [-5.78, -9.64, 16.15], [-5.78, -9.64, 18.13], [-3.86, 0.0, 18.52], [-5.78, -9.64, 20.76], [-3.86, -7.69, 21.03], [-7.71, -11.54, 23.01], [-7.71, -11.5, 24.97], [-5.72, -9.75, 25.45], [-9.63, -9.64, 6.78], [-7.7, -7.71, 7.2], [-11.56, -11.57, 9.17], [-0.01, -0.0, 11.14], [-9.64, -9.64, 11.53], [0.0, 0.0, 13.77], [-9.64, -9.64, 14.16], [-9.64, -9.64, 16.15], [-9.64, -9.64, 18.13], [0.0, 0.0, 18.52], [-9.64, -9.64, 20.76], [-7.71, -7.72, 21.52], [-7.71, -0.03, 23.01], [-7.71, -0.09, 24.97], [-9.71, -9.73, 25.47], [-8.99, -10.41, 41.25], [-6.41, -10.41, 40.14], [-3.8, -1.15, 39.34], [-6.43, -10.4, 37.42], [-3.84, -1.15, 36.49], [-8.96, -10.4, 35.54], [-3.86, -1.15, 33.69], [-8.98, -10.4, 32.72], [-6.37, -10.42, 31.78], [-8.99, -10.39, 29.93], [-6.42, -10.38, 29.03], [-3.82, -1.13, 28.19], [-1.28, -1.15, 41.25], [-6.41, -1.15, 40.14], [-7.65, -3.46, 39.34], [-6.43, -1.15, 37.42], [-7.7, -3.46, 36.49], [-1.25, -1.15, 35.54], [-7.72, -3.46, 33.69], [-1.26, -1.16, 32.72], [-6.37, -1.16, 31.78], [-1.28, -1.18, 29.93], [-6.42, -1.2, 29.03], [-7.7, -3.59, 27.82], [-8.99, -5.78, 41.25], [-6.41, -5.78, 40.14], [-7.65, -8.09, 39.34], [-6.43, -5.77, 37.42], [-7.7, -8.09, 36.49], [-8.96, -5.77, 35.54], [-7.72, -8.09, 33.69], [-8.97, -5.78, 32.73], [-6.37, -5.79, 31.76], [-8.98, -5.79, 29.94], [-6.44, -5.8, 28.95], [-7.7, -8.03, 27.82], [-5.13, -3.47, 41.25], [-2.55, -3.46, 40.14], [-3.8, -5.78, 39.34], [-2.57, -3.46, 37.42], [-3.84, -5.77, 36.49], [-5.11, -3.46, 35.54], [-3.86, -5.77, 33.69], [-5.12, -3.47, 32.71], [-2.53, -3.49, 31.78], [-5.17, -3.48, 29.9], [-2.51, -3.48, 29.04], [-3.81, -5.8, 28.23], [-5.13, -8.09, 41.25], [-10.26, -8.09, 40.14], [-3.8, -10.4, 39.34], [-10.28, -8.09, 37.42], [-3.84, -10.4, 36.49], [-5.11, -8.09, 35.54], [-3.86, -10.4, 33.69], [-5.12, -8.09, 32.71], [-10.24, -8.1, 31.78], [-5.17, -8.09, 29.9], [-10.23, -8.1, 29.05], [-3.82, -10.48, 28.18]], "largest_force_eV_per_A": 0.06}, "run_times": ["structure search with the learned potential PET-MAD and D3 (150 atoms): 523 s on 16 vCPUs (AMD EPYC).", "r²SCAN+rVV10 potentials and edges of a bulk crystal in our DFT code (5 atoms): 7 s on 16 vCPUs (AMD EPYC).", "HSE06 band edges of a bulk crystal in our DFT code (5 atoms): 10 s on 16 vCPUs (AMD EPYC).", "r²SCAN+rVV10 relaxation of a slab in our DFT code, 3 runs (60 to 150 atoms): 38 to 585 s each on 16 vCPUs (AMD EPYC, Intel Xeon).", "r²SCAN+rVV10 single point of a slab in our DFT code (150 atoms): 324 s on 60 vCPUs (Intel Xeon).", "r²SCAN+rVV10 single point of a slab in our DFT code, 2 runs (60 to 90 atoms): 45 to 71 s each on 16 vCPUs (AMD EPYC)."]}